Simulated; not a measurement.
{"formula": "Hf6AuIn", "space_group": "Pm-3", "property": "plasma frequency and Fermi velocity", "method": {"name": "r²SCAN", "program": "The DFT code and BoltzTraP2 26.3.1", "known_error": "In our tests on 28 metals, its plasma frequencies missed the measured ones by 13% in the median and were mostly too high, most of all in the magnets Fe and FeSn, at 1.7 and 2.6 times the measured."}, "notes": ["BoltzTraP2 interpolated the bands from 1325 irreducible k-points. The sums over the Fermi surface are at 300 K, without spin–orbit coupling. The plasma frequency is Drude's, unscreened. All electrons are taken to have one mean free path λ, which isn't calculated. Correlations that make electrons heavier are left out."], "values": {"plasma_frequency_eV": 2.92, "rms_fermi_velocity_1e5_m_per_s": 2.71, "resistivity_times_mean_free_path_1e-16_ohm_m2": 17.3}, "structure": {"cell": {"a": 5.504}, "sites": [["Hf", "6f", 0.2465, 0, 0.5], ["Au", "1a", 0, 0, 0], ["In", "1b", 0.5, 0.5, 0.5]], "relaxed_in": "r²SCAN", "starting_structure": "a guess, made by putting other elements into a known structure and scaling its cell"}, "ground_state": {"method": "r²SCAN", "program": "dft", "energy_above_hull_meV_per_atom": 44, "magnetic_order": "none"}, "notes_on_the_results": {"notes": ["On their own k-mesh, these sums have 0.93 states per eV and atom at the Fermi level."]}, "run_times": {"this_property": ["r²SCAN single point with band energies, 2 runs (8 atoms, 250 k-points): 15 s (bands at 35 k-points) and 34 s (bands at 88 k-points) on 4 vCPUs (Intel Xeon).", "r²SCAN single point with band energies, 7 runs (8 atoms, 250 k-points): from 11 s (bands at 195 k-points) to 29 s (bands at 320 k-points) on 16 vCPUs, summing to 1.9 min.", "BoltzTraP2, band interpolation and Boltzmann transport, 5 runs (8 atoms, 9 bands): from 2 s (35 irreducible k-points) to 16 s (1,325 irreducible k-points) on 4 vCPUs (AMD EPYC), summing to 29 s.", "Together these used 35 vCPU-minutes."]}}